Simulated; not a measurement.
{"formula": "Cu3WTe4", "space_group": "P-43m", "property": "band gap", "method": {"name": "HSE06, without phonons or spin–orbit coupling", "program": "dft", "known_error": "In our tests HSE06 and r²SCAN disagreed on which magnets are half-metals, as on Co₂MnSi and Co₂FeSi, and we have no test of one spin's gap against measurement."}, "notes": ["HSE06 exaggerates a metal's splitting of the spins, and can make a half-metal of one that really has no such gap, or no moments.", "The calculation keeps the crystal's symmetry, so it could miss a gap that needs orbitals or charges to order, or atoms to pair.", "Spin–orbit coupling, which is left out, can open a gap in a partly filled 4d or 5d shell.", "An atomic sphere holds only a third to three quarters of a 4d or 5d ion's spin.", "The remaining notes are on the crystal's structure and ground state.", "The magnetic orders were compared without spin–orbit coupling, which is strong on W, and can change which is lowest.", "r²SCAN+rVV10 can give a metal moments that are too large, or that the real one lacks, and can choose the wrong order."], "values": {"band_gap_eV": 0.0, "gap_of_one_spin_eV": 1.52, "sizes_of_the_largest_moments_within_atomic_spheres_μB": {"W": 0.66}}, "structure": {"cell": {"a": 5.826}, "sites": [["Cu", "3c", 0, 0.5, 0.5], ["W", "1b", 0.5, 0.5, 0.5], ["Te", "4e", 0.2391, 0.2391, 0.2391]], "relaxed_in": "r²SCAN+rVV10", "starting_structure": "a guess, made by putting other elements into another crystal's structure, and relaxing or resizing it with learned potentials"}, "ground_state": {"method": "r²SCAN+rVV10", "program": "dft", "energy_above_hull_meV_per_atom": 77, "band_gap_eV": 0.0, "band_gap_with_spin_orbit_eV": 0.0, "magnetic_order": "ferromagnetic"}, "notes_on_the_results": {"notes": ["It is a half-metal in HSE06: the minority spin has a gap of 1.52 eV, with the Fermi level about 1.3 eV above the gap's lower edge.", "In r²SCAN+rVV10 it isn't a half-metal."]}, "run_times": {"this_property": ["HSE06 single point with band energies, 2 runs (8 atoms, 5×5×5 k-mesh, bands at 6 k-points, spin-polarised): 90 to 98 s each on 16 vCPUs (AMD EPYC).", "PBEsol+U single point, 4 runs (8 atoms, 3×3×3 k-mesh, spin-polarised): 9 to 12 s each on 4 vCPUs (AMD EPYC), summing to 42 s.", "PBEsol+U search for the lowest filling of the orbitals (8 atoms, 3×3×3 k-mesh, spin-polarised, light settings): 31 s on 4 vCPUs (AMD EPYC).", "Together these used 55 vCPU-minutes."]}}